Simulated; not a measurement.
{"material": "Pbca HfO₂(001) on Fd-3m C(100)", "family": "junctions of semiconductors and insulators", "design": {"substrate": "C", "film": "HfO2 Pbca", "fit": 1}, "method": "One abrupt interface between two stoichiometric slabs in vacuum, at 0 K, with the film strained to the substrate. Indices are on the axes of each space group's standard setting. Each crystal was relaxed beforehand in r²SCAN+rVV10 in VASP. The learned potential PET-MAD ranked its faces and endings, and with D3 chose the arrangement, and but for magnetic metals and some other magnets set the film's thinning and inner displacements and each slab's far face, which DFT holds as they are. r²SCAN+rVV10 in our DFT code (PAW, 480 eV, dipole correction) relaxed up to 6 Å on each side of the interface, and the same atoms of each slab alone, for up to three pairs of endings. The values are those of the pair with the highest work of separation less the cost of its two cuts, which is the potential's less what the bare slabs gain in DFT. A further search with PET-MAD and D3 then tried the film's other turns and mirror images, with the endings that had ranked first. The best placing of each was relaxed in the same way. They're ranked against single points of the first search's leading pair on that build. Another orientation is ranked by its joined cell's energy, as far as that holds with and without the change in the bare film's. A lead of under 0.05 J/m² counts as a tie, or under 0.2 where a cell has rearranged. Band edges are those of the unstrained bulk crystals in HSE06, plus any spin–orbit shift, lined up by the atoms' potentials in each slab's middle, and followed to the interface along any field there. The spin–orbit shifts of HfO₂ are from r²SCAN in VASP.", "check_against_measurements": {"summary": "The valence offsets were compared with published measurements on 103 pairs, whatever face was measured, and the conduction offsets on 40, many of them derived from measured gaps. They were 0.91 and 0.93 eV off (root mean square). Half of the valence offsets were within 0.38 eV, but 19 missed by over 1 eV, and the worst by 3.9 eV. Sorted afterwards, those with a face that is said to be made neutral by a partly filled plane, or with a warning of a field, did no better than predicting no change, and those with a gap of over 6 eV were about 1.2 eV off. The work and the dipole are unchecked. About a fifth of the library was added after this comparison: most of its magnets, ordered alloys and semimetals, every crystal of over 24 atoms, and those with Pr, Nd or a noble gas.", "properties": {"valence offset": {"bar": "missed, with a mean error in a change of 0.92 eV, against a bar of 0.35 and 1.76 for predicting no change", "least_change_taken_as_resolved": "0.95 eV"}, "conduction offset": {"bar": "missed, with a mean error in a change of 0.70 eV, against a bar of 0.35 and 1.42 for predicting no change", "least_change_taken_as_resolved": "0.95 eV"}}}, "known_limit": "Our DFT code often warns that a k-mesh, which is shifted off Γ, lacks the crystal's symmetry. For 107 bulk crystals with that warning, the HSE06 gaps were within 0.1 eV of VASP's. Its effect on the slabs is untested.", "warnings": ["Nothing tests how far the two crystals would react in time, or whether this interface could be grown. Other faces, endings or oxygen contents can give very different values."], "caution": "Some of these results are doubtful; see the notes after them.", "substrate": {"formula": "C", "space_group": "Fd-3m", "lattice_lengths_A": [3.559, 3.559, 3.559], "face": "(100)", "cells_in_the_ending": 1, "outer_planes_before_relaxing": "C, C at 0.9 Å, C at 1.8 Å, C at 2.7 Å", "hse06_gap_eV": 5.3, "r2scan_rvv10_gap_without_spin_orbit_coupling_eV": 4.33, "spin_orbit_coupling_included": false, "bare_ionisation_energy_eV": 6.68, "bare_electron_affinity_eV": 1.38}, "film": {"formula": "HfO2", "space_group": "Pbca", "lattice_lengths_A": [5.037, 9.968, 5.214], "face": "(001)", "cells_in_the_ending": 1, "outer_planes_before_relaxing": "O₂, O₂ at 0.6 Å, Hf₂ at 1.1 Å, Hf₂ at 1.4 Å (the cut goes through a plane of O₄, and leaves it partly filled, with O₂)", "on_the_relaxed_bare_face": "each element's outermost atom lies at a depth of 0.0 Å for O and 1.0 Å for Hf", "note": "The lattice lengths are the unstrained crystal's, and the bare levels the strained film's.", "hse06_gap_eV": 5.99, "r2scan_rvv10_gap_without_spin_orbit_coupling_eV": 4.87, "spin_orbit_coupling_included": true, "bare_ionisation_energy_eV": 9.17, "bare_electron_affinity_eV": 3.18}, "fit": "1 cell of HfO₂(001) on 8 of C(100), with [100] along [01-1], in 50.7 Å² and 228 atoms; the film is strained by +1.0% and −0.1% in the plane and −0.3% along its normal", "values": {"valence_offset_eV": -3.77, "conduction_offset_eV": -3.08, "work_of_separation_J_per_m2": 2.8, "shortest_distance_across_A": 1.44, "interface_dipole_eV": -1.28, "alignment": "staggered (type II), with the lower conduction edge in HfO₂ and the higher valence edge in C"}, "standard_errors": {}, "definitions": {"valence_offset_eV": "The film's valence edge less the substrate's.", "conduction_offset_eV": "The film's conduction edge less the substrate's.", "work_of_separation_J_per_m2": "The energy to part the interface into two relaxed slabs, with the film still strained.", "shortest_distance_across_A": "The shortest distance between an atom of the substrate and one of the film.", "interface_dipole_eV": "How far joining raises the film's levels against the substrate's, from where a common vacuum level puts them."}, "search": ["the learned potential PET-MAD, with D3's dispersion, relaxed 32 placings in its first search and 32 more in its further one, and has a work of separation of 2.41 J/m² for the reported placing", "C ends, before relaxing and in one cell of its face, in C, C at 0.9 Å, C at 1.8 Å, C at 2.7 Å", "HfO₂ ends, before relaxing and in one cell of its face, in O₂, O₂ at 0.6 Å, Hf₂ at 1.1 Å, Hf₂ at 1.4 Å (the cut goes through a plane of O₄, and leaves it partly filled, with O₂)", "the far face of C, away from the interface, is capped with hydrogen, which the count of atoms includes"], "other_endings": ["in the same functional, on the earlier build, with the film's [100] along the substrate's [011], which ranks 0.05 J/m² behind: valence offset −3.73 eV, conduction offset −3.05 eV, dipole −1.20 eV and work of separation 2.75 J/m², with O–C nearest across (its joined cell's furthest atom, of O, moved 1.13 Å; less sure, for states deep in a bare slab's gap)"], "bonding": "shortest distance across 1.44 Å (O–C, the film's atom first); contacts within 1.17 times their covalent radii and 0.7 Å of both atoms' shortest: O–C 7.9 per nm² at 1.44–1.47 Å, Hf–C 7.9 per nm² at 2.22–2.26 Å", "structure": {"cell_A": [[0.0, 5.033, 0.0], [-10.066, 0.0, 0.0], [0.0, 0.0, 46.08]], "symbols": "C C C C C C C C C C C C C C C C H H C C C C C C C C C C C C C C C C H H C C C C C C C C C C C C C C C C H H C C C C C C C C C C C C C C C C H H C C C C C C C C C C C C C C C C H H C C C C C C C C C C C C C C C C H H C C C C C C C C C C C C C C C C H H C C C C C C C C C C C C C C C C H H O O O O Hf Hf Hf Hf O O O O O O O O Hf Hf Hf Hf O O O O O O O O Hf Hf Hf Hf O O O O O O O O Hf Hf Hf Hf O O O O O O O O Hf Hf Hf Hf O O O O O O O O Hf Hf Hf Hf O O O O O O O O Hf Hf Hf Hf O O O O", "substrate_atoms": 144, "positions_from_the_learned_potential_A": [[-7.4, 1.26, 7.57], [-7.55, 0.0, 8.4], [-6.29, 0.0, 9.3], [-6.29, 1.26, 10.18], [-7.55, 1.26, 11.07], [-7.55, -0.0, 11.96], [-6.29, -0.0, 12.85], [-6.29, 1.26, 13.74], [-7.55, 1.26, 14.63], [-7.55, -0.0, 15.52], [-6.29, -0.0, 16.4], [-6.28, 1.26, 17.29], [-7.55, 1.26, 18.13], [-7.55, 0.01, 18.97], [-6.4, 0.03, 19.96], [-6.73, 1.26, 20.82], [-7.8, 1.26, 6.55], [-6.39, 1.26, 7.31], [-7.4, 3.78, 7.57], [-7.55, 2.52, 8.4], [-6.29, 2.52, 9.3], [-6.29, 3.77, 10.18], [-7.55, 3.77, 11.07], [-7.55, 2.52, 11.96], [-6.29, 2.52, 12.85], [-6.29, 3.77, 13.74], [-7.55, 3.77, 14.63], [-7.55, 2.52, 15.52], [-6.29, 2.52, 16.4], [-6.29, 3.77, 17.29], [-7.56, 3.77, 18.13], [-7.55, 2.52, 18.99], [-6.39, 2.53, 20.0], [-6.75, 3.83, 20.78], [-7.8, 3.78, 6.55], [-6.39, 3.77, 7.31], [-4.88, 1.26, 7.57], [-5.04, 0.0, 8.4], [-3.78, 0.0, 9.3], [-3.77, 1.26, 10.18], [-5.03, 1.26, 11.07], [-5.03, -0.0, 11.96], [-3.77, -0.0, 12.85], [-3.77, 1.26, 13.74], [-5.03, 1.26, 14.63], [-5.03, -0.0, 15.52], [-3.77, -0.0, 16.4], [-3.78, 1.26, 17.29], [-5.04, 1.26, 18.24], [-5.04, 5.03, 19.16], [-3.7, 0.0, 19.98], [-3.36, 1.28, 20.77], [-5.28, 1.26, 6.55], [-3.88, 1.26, 7.31], [-4.88, 3.78, 7.57], [-5.04, 2.52, 8.4], [-3.78, 2.52, 9.3], [-3.77, 3.77, 10.18], [-5.03, 3.77, 11.07], [-5.03, 2.52, 11.96], [-3.77, 2.52, 12.85], [-3.77, 3.77, 13.74], [-5.03, 3.77, 14.63], [-5.03, 2.52, 15.52], [-3.77, 2.52, 16.4], [-3.79, 3.78, 17.29], [-5.04, 3.78, 18.23], [-5.04, 2.53, 19.16], [-3.69, 2.53, 19.94], [-3.35, 3.77, 20.8], [-5.28, 3.78, 6.55], [-3.88, 3.77, 7.31], [-2.37, 1.26, 7.57], [-2.52, 0.0, 8.4], [-1.26, 0.0, 9.3], [-1.26, 1.26, 10.18], [-2.52, 1.26, 11.07], [-2.52, -0.0, 11.96], [-1.26, -0.0, 12.85], [-1.26, 1.26, 13.74], [-2.52, 1.26, 14.63], [-2.52, -0.0, 15.52], [-1.26, -0.0, 16.4], [-1.24, 1.25, 17.29], [-2.51, 1.24, 18.13], [-2.52, 5.02, 19.0], [-1.35, 5.02, 20.0], [-1.7, 1.25, 20.82], [-2.76, 1.26, 6.55], [-1.36, 1.26, 7.31], [-2.37, 3.78, 7.57], [-2.52, 2.52, 8.4], [-1.26, 2.52, 9.3], [-1.26, 3.77, 10.18], [-2.52, 3.77, 11.07], [-2.52, 2.52, 11.96], [-1.26, 2.52, 12.85], [-1.26, 3.77, 13.74], [-2.52, 3.77, 14.63], [-2.52, 2.52, 15.52], [-1.26, 2.52, 16.4], [-1.26, 3.78, 17.29], [-2.52, 3.77, 18.13], [-2.52, 2.5, 18.97], [-1.37, 2.48, 19.95], [-1.71, 3.72, 20.77], [-2.76, 3.78, 6.55], [-1.36, 3.77, 7.31], [-9.92, 1.26, 7.57], [-0.01, 0.0, 8.4], [-8.81, 0.0, 9.3], [-8.81, 1.26, 10.18], [-0.0, 1.26, 11.07], [0.0, 0.0, 11.96], [-8.81, -0.0, 12.85], [-8.81, 1.26, 13.74], [0.0, 1.26, 14.63], [0.0, 0.0, 15.52], [-8.81, -0.0, 16.4], [-8.81, 1.26, 17.29], [-10.06, 1.26, 18.23], [-0.0, 0.0, 19.16], [-8.72, 5.02, 19.94], [-8.39, 1.23, 20.78], [-0.25, 1.26, 6.55], [-8.91, 1.26, 7.31], [-9.92, 3.78, 7.57], [-0.01, 2.52, 8.4], [-8.81, 2.52, 9.3], [-8.81, 3.77, 10.18], [-0.0, 3.77, 11.07], [0.0, 2.52, 11.96], [-8.81, 2.52, 12.85], [-8.81, 3.77, 13.74], [0.0, 3.77, 14.63], [0.0, 2.52, 15.52], [-8.81, 2.52, 16.4], [-8.83, 3.78, 17.29], [-0.01, 3.77, 18.24], [-0.01, 2.51, 19.16], [-8.73, 2.51, 19.98], [-8.38, 3.78, 20.79], [-0.25, 3.78, 6.55], [-8.91, 3.77, 7.31], [-4.47, 2.63, 39.53], [-9.5, 4.94, 39.53], [-7.31, 2.25, 39.28], [-2.28, 0.29, 39.29], [-3.27, 3.79, 38.5], [-8.31, 3.78, 38.51], [-5.73, 1.58, 38.34], [-0.7, 0.96, 38.34], [-1.59, 2.88, 37.91], [-6.63, 4.69, 37.91], [-4.31, 2.61, 37.03], [-9.34, 4.96, 37.03], [-4.32, 0.1, 37.23], [-9.35, 2.44, 37.23], [-1.7, 0.41, 36.59], [-6.73, 2.13, 36.59], [-5.66, 3.89, 36.07], [-0.62, 3.68, 36.07], [-3.35, 1.3, 35.69], [-8.38, 1.23, 35.69], [-7.4, 4.47, 35.19], [-2.37, 3.1, 35.19], [-4.71, 0.06, 34.65], [-9.74, 2.48, 34.65], [-4.76, 2.58, 34.48], [-9.8, 4.99, 34.48], [-7.43, 1.87, 33.9], [-2.4, 0.66, 33.9], [-3.34, 3.81, 33.44], [-8.37, 3.76, 33.44], [-5.67, 1.24, 33.08], [-0.63, 1.29, 33.08], [-1.58, 3.18, 32.61], [-6.61, 4.39, 32.61], [-4.28, 2.51, 32.01], [-9.31, 0.02, 32.01], [-4.28, 5.03, 31.9], [-9.31, 2.54, 31.9], [-1.58, 0.66, 31.3], [-6.61, 1.87, 31.3], [-5.67, 3.76, 30.84], [-0.63, 3.81, 30.84], [-3.34, 1.29, 30.48], [-8.37, 1.24, 30.48], [-7.43, 4.39, 30.01], [-2.4, 3.18, 30.01], [-4.73, 0.02, 29.41], [-9.77, 2.51, 29.41], [-4.73, 2.54, 29.3], [-9.77, 5.03, 29.3], [-7.43, 1.87, 28.7], [-2.4, 0.66, 28.7], [-3.34, 3.81, 28.24], [-8.37, 3.76, 28.24], [-5.67, 1.24, 27.88], [-0.63, 1.29, 27.88], [-1.58, 3.18, 27.41], [-6.61, 4.39, 27.41], [-4.23, 2.51, 26.77], [-9.26, 0.03, 26.77], [-4.32, 5.0, 26.67], [-9.35, 2.57, 26.67], [-1.61, 0.57, 26.16], [-6.65, 1.96, 26.16], [-5.67, 3.72, 25.64], [-0.64, 3.85, 25.64], [-3.35, 1.19, 25.27], [-8.38, 1.35, 25.27], [-7.13, 4.84, 24.48], [-2.1, 2.74, 24.48], [-4.61, 4.9, 24.18], [-9.64, 2.67, 24.17], [-4.68, 2.45, 24.17], [-9.72, 0.09, 24.18], [-7.31, 2.25, 23.68], [-2.27, 0.28, 23.68], [-3.34, 3.69, 23.03], [-8.38, 3.89, 23.03], [-5.86, 1.09, 22.92], [-0.82, 1.45, 22.92], [-1.25, 3.53, 22.12], [-6.28, 4.03, 22.13], [-3.99, 1.43, 22.02], [-9.01, 1.08, 22.04]], "relaxed_positions_A": [[-7.4, 1.26, 7.57], [-7.55, 0.0, 8.4], [-6.29, 0.0, 9.3], [-6.29, 1.26, 10.18], [-7.55, 1.26, 11.07], [-7.55, 0.0, 11.96], [-6.29, 0.0, 12.85], [-6.29, 1.26, 13.74], [-7.55, 1.26, 14.63], [-7.55, 0.0, 15.52], [-6.29, 0.0, 16.4], [-6.28, 1.26, 17.29], [-7.54, 1.26, 18.14], [-7.55, 0.0, 18.97], [-6.39, 0.03, 19.96], [-6.72, 1.27, 20.83], [-7.8, 1.26, 6.55], [-6.39, 1.26, 7.31], [-7.4, 3.78, 7.57], [-7.55, 2.52, 8.4], [-6.29, 2.52, 9.3], [-6.29, 3.77, 10.18], [-7.55, 3.77, 11.07], [-7.55, 2.52, 11.96], [-6.29, 2.52, 12.85], [-6.29, 3.77, 13.74], [-7.55, 3.77, 14.63], [-7.55, 2.52, 15.52], [-6.29, 2.52, 16.4], [-6.29, 3.77, 17.3], [-7.55, 3.77, 18.14], [-7.55, 2.52, 19.0], [-6.37, 2.53, 20.01], [-6.74, 3.83, 20.77], [-7.8, 3.78, 6.55], [-6.39, 3.77, 7.31], [-4.88, 1.26, 7.57], [-5.04, 0.0, 8.4], [-3.78, 0.0, 9.3], [-3.77, 1.26, 10.18], [-5.03, 1.26, 11.07], [-5.03, 0.0, 11.96], [-3.77, 0.0, 12.85], [-3.77, 1.26, 13.74], [-5.03, 1.26, 14.63], [-5.03, 0.0, 15.52], [-3.77, 0.0, 16.4], [-3.78, 1.26, 17.29], [-5.03, 1.27, 18.23], [-5.04, 5.04, 19.16], [-3.69, 0.01, 19.99], [-3.35, 1.29, 20.78], [-5.28, 1.26, 6.55], [-3.88, 1.26, 7.31], [-4.88, 3.78, 7.57], [-5.04, 2.52, 8.4], [-3.78, 2.52, 9.3], [-3.77, 3.77, 10.18], [-5.03, 3.77, 11.07], [-5.03, 2.52, 11.96], [-3.77, 2.52, 12.85], [-3.77, 3.77, 13.74], [-5.03, 3.77, 14.63], [-5.03, 2.52, 15.52], [-3.77, 2.52, 16.4], [-3.78, 3.78, 17.29], [-5.03, 3.78, 18.23], [-5.04, 2.53, 19.16], [-3.69, 2.53, 19.95], [-3.35, 3.78, 20.8], [-5.28, 3.78, 6.55], [-3.88, 3.77, 7.31], [-2.37, 1.26, 7.57], [-2.52, 0.0, 8.4], [-1.26, 0.0, 9.3], [-1.26, 1.26, 10.18], [-2.52, 1.26, 11.07], [-2.52, 0.0, 11.96], [-1.26, 0.0, 12.85], [-1.26, 1.26, 13.74], [-2.52, 1.26, 14.63], [-2.52, 0.0, 15.52], [-1.26, 0.0, 16.4], [-1.25, 1.26, 17.29], [-2.52, 1.25, 18.13], [-2.51, 5.03, 19.0], [-1.34, 5.02, 20.01], [-1.68, 1.25, 20.83], [-2.76, 1.26, 6.55], [-1.36, 1.26, 7.31], [-2.37, 3.78, 7.57], [-2.52, 2.52, 8.4], [-1.26, 2.52, 9.3], [-1.26, 3.77, 10.18], [-2.52, 3.77, 11.07], [-2.52, 2.52, 11.96], [-1.26, 2.52, 12.85], [-1.26, 3.77, 13.74], [-2.52, 3.77, 14.63], [-2.52, 2.52, 15.52], [-1.26, 2.52, 16.4], [-1.25, 3.78, 17.29], [-2.52, 3.77, 18.14], [-2.52, 2.51, 18.97], [-1.36, 2.49, 19.95], [-1.71, 3.72, 20.77], [-2.76, 3.78, 6.55], [-1.36, 3.77, 7.31], [-9.92, 1.26, 7.57], [-0.01, 0.0, 8.4], [-8.81, 0.0, 9.3], [-8.81, 1.26, 10.18], [-0.0, 1.26, 11.07], [0.0, 0.0, 11.96], [-8.81, 0.0, 12.85], [-8.81, 1.26, 13.74], [0.0, 1.26, 14.63], [0.0, 0.0, 15.52], [-8.81, 0.0, 16.4], [-8.81, 1.26, 17.29], [-10.06, 1.25, 18.23], [0.0, -0.01, 19.16], [-8.71, 5.02, 19.95], [-8.38, 1.22, 20.78], [-0.25, 1.26, 6.55], [-8.91, 1.26, 7.31], [-9.92, 3.78, 7.57], [-0.01, 2.52, 8.4], [-8.81, 2.52, 9.3], [-8.81, 3.77, 10.18], [-0.0, 3.77, 11.07], [0.0, 2.52, 11.96], [-8.81, 2.52, 12.85], [-8.81, 3.77, 13.74], [0.0, 3.77, 14.63], [0.0, 2.52, 15.52], [-8.81, 2.52, 16.4], [-8.82, 3.77, 17.29], [-0.0, 3.77, 18.23], [-0.0, 2.51, 19.16], [-8.73, 2.51, 19.99], [-8.38, 3.77, 20.8], [-0.25, 3.78, 6.55], [-8.91, 3.77, 7.31], [-4.49, 2.63, 39.53], [-9.52, 4.94, 39.53], [-7.34, 2.24, 39.28], [-2.3, 0.28, 39.28], [-3.3, 3.78, 38.5], [-8.33, 3.78, 38.5], [-5.75, 1.57, 38.33], [-0.72, 0.96, 38.34], [-1.62, 2.87, 37.91], [-6.65, 4.69, 37.91], [-4.34, 2.6, 37.02], [-9.37, 4.95, 37.03], [-4.35, 0.1, 37.23], [-9.38, 2.43, 37.23], [-1.72, 0.4, 36.59], [-6.75, 2.12, 36.58], [-5.68, 3.88, 36.07], [-0.65, 3.68, 36.07], [-3.37, 1.3, 35.69], [-8.4, 1.23, 35.69], [-7.43, 4.46, 35.19], [-2.39, 3.09, 35.19], [-4.73, 0.05, 34.64], [-9.76, 2.47, 34.65], [-4.79, 2.57, 34.47], [-9.82, 4.98, 34.47], [-7.45, 1.87, 33.9], [-2.42, 0.65, 33.9], [-3.37, 3.8, 33.43], [-8.4, 3.75, 33.43], [-5.69, 1.23, 33.07], [-0.66, 1.29, 33.07], [-1.61, 3.17, 32.61], [-6.64, 4.38, 32.61], [-4.3, 2.51, 32.01], [-9.33, 0.01, 32.01], [-4.3, 5.02, 31.9], [-9.33, 2.53, 31.9], [-1.6, 0.66, 31.3], [-6.64, 1.87, 31.3], [-5.69, 3.75, 30.83], [-0.66, 3.8, 30.83], [-3.37, 1.29, 30.47], [-8.4, 1.23, 30.47], [-7.45, 4.38, 30.01], [-2.42, 3.17, 30.01], [-4.76, 0.01, 29.41], [-9.79, 2.51, 29.41], [-4.76, 2.53, 29.3], [-9.79, 5.02, 29.3], [-7.45, 1.87, 28.7], [-2.42, 0.65, 28.7], [-3.37, 3.8, 28.23], [-8.4, 3.75, 28.23], [-5.69, 1.23, 27.87], [-0.66, 1.29, 27.87], [-1.61, 3.17, 27.41], [-6.64, 4.38, 27.41], [-4.25, 2.49, 26.8], [-9.28, 0.03, 26.8], [-4.33, 4.99, 26.68], [-9.37, 2.56, 26.68], [-1.63, 0.57, 26.19], [-6.66, 1.95, 26.19], [-5.7, 3.71, 25.61], [-0.66, 3.85, 25.61], [-3.36, 1.18, 25.26], [-8.39, 1.35, 25.26], [-7.15, 4.82, 24.52], [-2.12, 2.73, 24.52], [-4.62, 4.89, 24.18], [-9.65, 2.67, 24.18], [-4.7, 2.43, 24.2], [-9.73, 0.09, 24.2], [-7.29, 2.26, 23.72], [-2.26, 0.26, 23.72], [-3.36, 3.67, 23.02], [-8.4, 3.89, 23.02], [-5.86, 1.09, 22.91], [-0.83, 1.43, 22.91], [-1.26, 3.5, 22.16], [-6.3, 4.05, 22.16], [-3.96, 1.47, 22.07], [-8.99, 1.05, 22.06]], "largest_force_eV_per_A": 0.22}, "notes_on_the_results": {"warnings": ["Alone, the slab of C has states deep in its gap, as a face that isn't fully reconstructed does. Its bare levels, the dipole and the work may therefore be far from a real surface's, and so may the line-up where the crystals hardly bond.", "HfO₂'s bare levels, and so the dipole, are those of its partly filled plane, and may be far from a real surface's. So may the line-up, where the crystals hardly bond.", "The comparison with measurements was made on an earlier build than this pair's runs, and wasn't repeated on theirs."]}, "run_times": ["structure search with the learned potential PET-MAD and D3 (228 atoms): 990 s on 16 vCPUs (AMD EPYC).", "r²SCAN+rVV10 potentials and edges of a bulk crystal in our DFT code, 2 runs (2 to 24 atoms): 7 to 12 s each on 16 vCPUs (AMD EPYC, Intel Xeon).", "HSE06 band edges of a bulk crystal in our DFT code (2 atoms): 4 s on 16 vCPUs (AMD EPYC).", "HSE06 band edges of a bulk crystal in our DFT code (24 atoms): 25 s on 60 vCPUs (AMD EPYC).", "r²SCAN+rVV10 relaxation of a slab in our DFT code, 4 runs (84 to 228 atoms): 98 to 1,325 s each on 16 vCPUs (AMD EPYC, Intel Xeon).", "r²SCAN+rVV10 single point of a slab in our DFT code, 3 runs (84 to 228 atoms): 32 to 129 s each on 16 vCPUs (AMD EPYC, Intel Xeon).", "structure search with the learned potential PET-MAD and D3 (228 atoms): 1,011 s on 16 vCPUs (AMD EPYC).", "r²SCAN+rVV10 single point of a slab in our DFT code, 2 runs (228 atoms): 92 to 180 s each on 16 vCPUs (AMD EPYC, Intel Xeon).", "r²SCAN+rVV10 single point of a slab in our DFT code, 4 runs (84 to 144 atoms): 61 to 66 s each on 8 vCPUs (AMD EPYC, Intel Xeon).", "potentials and band edges of a bulk crystal in our DFT code, in r²SCAN+rVV10, 2 runs (2 to 24 atoms): 4 to 11 s each on 16 vCPUs (Intel Xeon).", "r²SCAN+rVV10 relaxation of a slab in our DFT code, 3 runs (84 to 228 atoms): 92 to 1,150 s each on 16 vCPUs (AMD EPYC, Intel Xeon).", "HSE06 band edges of C, at listed points and over the zone, in our DFT code (2 atoms): 6 s on 16 vCPUs (AMD EPYC).", "HSE06 band edges of HfO₂, at listed points and over the zone, in our DFT code (24 atoms): 34 s on 16 vCPUs (AMD EPYC)."]}